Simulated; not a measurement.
{"material": "P2₁/m In₆S₇(101) on P-6m2 InSe(0001)", "family": "junctions of semiconductors and insulators", "design": {"substrate": "InSe P-6m2", "film": "In6S7", "fit": 1}, "method": "One abrupt interface between two stoichiometric slabs in vacuum, at 0 K, with the film strained to the substrate. Indices are on the axes of each space group's standard setting. Each crystal was relaxed beforehand in r²SCAN+rVV10 in VASP. The learned potential PET-MAD ranked its faces and endings, and with D3 chose the arrangement, and but for magnetic metals and some other magnets set the film's thinning and inner displacements and each slab's far face, which DFT holds as they are. r²SCAN+rVV10 in our DFT code (PAW, 480 eV, dipole correction) relaxed up to 6 Å on each side of the interface, and the same atoms of each slab alone, for up to three pairs of endings. The values are those of the pair with the highest work of separation less the cost of its two cuts, which is the potential's less what the bare slabs gain in DFT. Band edges are those of the unstrained bulk crystals in HSE06, plus any spin–orbit shift from r²SCAN in VASP, lined up by the atoms' potentials in each slab's middle, and followed to the interface along any field there.", "check_against_measurements": {"summary": "The valence offsets were compared with published measurements on 103 pairs, whatever face was measured, and the conduction offsets on 40, many of them derived from measured gaps. They were 0.91 and 0.93 eV off (root mean square). Half of the valence offsets were within 0.38 eV, but 19 missed by over 1 eV, and the worst by 3.9 eV. Sorted afterwards, those with a face that is said to be made neutral by a partly filled plane, or with a warning of a field, did no better than predicting no change, and those with a gap of over 6 eV were about 1.2 eV off. The work and the dipole are unchecked. About a fifth of the library was added after this comparison: most of its magnets, ordered alloys and semimetals, every crystal of over 24 atoms, and those with Pr, Nd or a noble gas.", "properties": {"valence offset": {"bar": "missed, with a mean error in a change of 0.92 eV, against a bar of 0.35 and 1.76 for predicting no change", "least_change_taken_as_resolved": "0.95 eV"}, "conduction offset": {"bar": "missed, with a mean error in a change of 0.70 eV, against a bar of 0.35 and 1.42 for predicting no change", "least_change_taken_as_resolved": "0.95 eV"}}}, "warnings": ["Only those faces of In₆S₇ that have small cells were tried, so it may have one of lower energy.", "Nothing tests how far the two crystals would react in time, or whether this interface could be grown. Other faces, endings or oxygen contents can give very different values."], "caution": "Some of these results are doubtful; see the notes after them.", "substrate": {"formula": "InSe", "space_group": "P-6m2", "lattice_lengths_A": [4.026, 4.026, 16.891], "face": "(0001)", "cells_in_the_ending": 1, "outer_planes_before_relaxing": "Se, In at 1.3 Å", "on_the_relaxed_bare_face": "each element's outermost atom lies at a depth of 0.0 Å for Se and 1.3 Å for In", "hse06_gap_eV": 1.1, "r2scan_rvv10_gap_without_spin_orbit_coupling_eV": 0.79, "spin_orbit_coupling_included": true, "bare_ionisation_energy_eV": 5.66, "bare_electron_affinity_eV": 4.56}, "film": {"formula": "In6S7", "space_group": "P2_1/m", "lattice_lengths_A": [9.13, 3.886, 17.212], "face": "(101)", "cells_in_the_ending": 1, "outer_planes_before_relaxing": "InS, S₂ at 1.0 Å, In₂ at 1.4 Å, In at 1.8 Å (the cut goes through a plane of In₂S₂, and leaves it partly filled, with InS)", "on_the_relaxed_bare_face": "each element's outermost atom lies at a depth of 0.0 Å for S and 0.5 Å for In", "note": "The lattice lengths are the unstrained crystal's, and the bare levels the strained film's.", "hse06_gap_eV": 0.71, "r2scan_rvv10_gap_without_spin_orbit_coupling_eV": 0.34, "spin_orbit_coupling_included": true, "bare_ionisation_energy_eV": 5.17, "bare_electron_affinity_eV": 4.47}, "fit": "1 cell of In₆S₇(101) on 6 of InSe(0001), with [010] along [11-20], in 84.2 Å² and 200 atoms; the film is strained by +3.6% and −0.8% in the plane and −1.2% along its normal", "values": {"valence_offset_eV": 0.83, "conduction_offset_eV": 0.43, "work_of_separation_J_per_m2": 0.21, "shortest_distance_across_A": 3.16, "interface_dipole_eV": 0.34, "alignment": "staggered (type II), with the lower conduction edge in InSe and the higher valence edge in In₆S₇"}, "standard_errors": {"valence_offset_eV": 0.2, "conduction_offset_eV": 0.2, "interface_dipole_eV": 0.2}, "definitions": {"valence_offset_eV": "The film's valence edge less the substrate's.", "conduction_offset_eV": "The film's conduction edge less the substrate's.", "work_of_separation_J_per_m2": "The energy to part the interface into two relaxed slabs, with the film still strained.", "shortest_distance_across_A": "The shortest distance between an atom of the substrate and one of the film.", "interface_dipole_eV": "How far joining raises the film's levels against the substrate's, from where a common vacuum level puts them.", "standard_errors": "Rough allowances for tied endings, a field in a slab, charge in r²SCAN's bands or a semimetal's gap on the k-mesh. They aren't statistical, and leave out the method's own error."}, "search": ["the learned potential PET-MAD, with D3's dispersion, relaxed 32 placings, and has a work of separation of 0.23 J/m² for this one", "InSe ends, before relaxing and in one cell of its face, in Se, In at 1.3 Å", "In₆S₇ ends, before relaxing and in one cell of its face, in InS, S₂ at 1.0 Å, In₂ at 1.4 Å, In at 1.8 Å (the cut goes through a plane of In₂S₂, and leaves it partly filled, with InS)"], "other_endings": [], "bonding": "shortest distance across 3.16 Å (In–Se, the film's atom first); contacts within 1.17 times their covalent radii and 0.7 Å of both atoms' shortest: none", "structure": {"cell_A": [[4.026, 0.0, 0.0], [0.0, 20.92, 0.0], [0.0, 0.0, 76.8]], "symbols": "Se In In Se Se In In Se Se In In Se Se In In Se Se In In Se Se In In Se Se In In Se Se In In Se Se In In Se Se In In Se Se In In Se Se In In Se Se In In Se Se In In Se Se In In Se Se In In Se Se In In Se Se In In Se Se In In Se Se In In Se Se In In Se Se In In Se Se In In Se Se In In Se In S S S In In In S S In In S S S S In In S S In In In S S S In In S S S In In In S S In In S S S S In In S S In In In S S S In In S S S In In In S S In In S S S S In In S S In In In S S S In In S S S In In In S S In In S S S S In In S S In In In S S S In", "substrate_atoms": 96, "positions_from_the_learned_potential_A": [[0.0, 0.01, 7.64], [0.0, 2.33, 8.91], [0.0, 2.32, 11.7], [0.0, 0.0, 12.97], [2.01, 1.16, 16.09], [0.0, 0.0, 17.36], [0.0, 0.0, 20.15], [2.01, 1.16, 21.42], [0.0, 0.0, 24.54], [0.0, 2.32, 25.81], [0.0, 2.32, 28.6], [0.0, 0.0, 29.86], [2.01, 1.16, 32.98], [4.02, 0.0, 34.26], [3.99, 20.9, 37.08], [1.97, 1.15, 38.35], [2.02, 3.49, 7.64], [2.02, 5.82, 8.91], [2.01, 5.81, 11.7], [2.01, 3.49, 12.97], [0.0, 4.65, 16.09], [2.01, 3.49, 17.36], [2.01, 3.49, 20.15], [0.0, 4.65, 21.42], [2.01, 3.49, 24.54], [2.01, 5.81, 25.81], [2.01, 5.81, 28.6], [2.01, 3.49, 29.86], [0.0, 4.65, 32.98], [2.01, 3.48, 34.25], [1.92, 3.46, 37.04], [3.93, 4.64, 38.27], [0.0, 6.98, 7.64], [0.0, 9.3, 8.91], [0.0, 9.3, 11.7], [0.0, 6.97, 12.97], [2.01, 8.14, 16.09], [0.0, 6.97, 17.36], [0.0, 6.97, 20.15], [2.01, 8.14, 21.42], [0.0, 6.97, 24.54], [0.0, 9.3, 25.81], [0.0, 9.3, 28.6], [0.0, 6.97, 29.86], [2.01, 8.14, 32.98], [4.02, 6.97, 34.23], [3.95, 6.93, 37.0], [1.94, 8.07, 38.3], [2.02, 10.47, 7.64], [2.02, 12.79, 8.91], [2.01, 12.78, 11.7], [2.01, 10.46, 12.97], [0.0, 11.62, 16.09], [2.01, 10.46, 17.36], [2.01, 10.46, 20.15], [0.0, 11.62, 21.42], [2.01, 10.46, 24.54], [2.01, 12.78, 25.81], [2.01, 12.78, 28.6], [2.01, 10.46, 29.86], [0.0, 11.62, 32.98], [2.02, 10.45, 34.23], [2.1, 10.37, 37.02], [0.11, 11.66, 38.21], [0.0, 13.95, 7.64], [0.0, 16.28, 8.91], [0.0, 16.27, 11.7], [0.0, 13.95, 12.97], [2.01, 15.11, 16.09], [0.0, 13.95, 17.36], [0.0, 13.95, 20.15], [2.01, 15.11, 21.42], [0.0, 13.95, 24.54], [0.0, 16.27, 25.81], [0.0, 16.27, 28.6], [0.0, 13.95, 29.86], [2.01, 15.11, 32.98], [4.03, 13.95, 34.24], [0.07, 14.04, 37.03], [2.09, 15.11, 38.37], [2.02, 17.44, 7.64], [2.02, 19.76, 8.91], [2.01, 19.76, 11.7], [2.01, 17.43, 12.97], [0.0, 18.6, 16.09], [2.01, 17.43, 17.36], [2.01, 17.43, 20.15], [0.0, 18.6, 21.42], [2.01, 17.43, 24.54], [2.01, 19.76, 25.81], [2.01, 19.76, 28.6], [2.01, 17.43, 29.86], [0.0, 18.6, 32.98], [2.01, 17.44, 34.28], [2.01, 17.46, 37.11], [4.02, 18.6, 38.4], [2.99, 20.41, 68.61], [0.98, 0.91, 69.16], [2.26, 6.92, 69.04], [2.9, 15.4, 68.24], [2.91, 17.8, 67.78], [0.24, 5.95, 68.01], [0.78, 9.66, 67.56], [3.16, 3.72, 67.31], [0.88, 12.52, 66.78], [0.99, 1.99, 66.76], [0.89, 15.08, 66.57], [0.9, 17.74, 66.2], [3.0, 0.39, 66.12], [0.71, 6.39, 65.53], [2.85, 9.62, 65.23], [2.88, 12.27, 65.09], [2.72, 4.9, 64.94], [2.89, 14.86, 64.7], [1.13, 2.89, 64.32], [2.9, 18.13, 63.88], [2.87, 1.07, 63.64], [0.85, 9.51, 63.55], [0.86, 12.01, 63.32], [0.86, 20.29, 63.13], [2.88, 5.51, 62.41], [0.86, 7.08, 62.23], [2.87, 14.92, 62.12], [0.86, 16.49, 61.94], [2.87, 1.71, 61.23], [2.87, 9.99, 61.02], [2.87, 12.49, 60.81], [0.86, 0.01, 60.72], [0.85, 3.75, 60.32], [2.87, 19.15, 60.03], [0.86, 7.18, 59.63], [0.86, 17.24, 59.48], [0.86, 9.78, 59.28], [0.86, 12.36, 59.15], [2.87, 15.71, 58.82], [0.86, 0.84, 58.33], [2.87, 4.2, 58.0], [2.87, 6.78, 57.86], [2.87, 20.24, 57.67], [2.87, 9.37, 57.52], [0.86, 18.33, 57.12], [2.87, 12.8, 56.82], [2.87, 16.54, 56.43], [0.85, 4.06, 56.34], [0.86, 6.56, 56.12], [0.86, 14.84, 55.93], [2.88, 0.06, 55.2], [0.86, 1.63, 55.02], [2.87, 9.48, 54.92], [0.86, 11.04, 54.74], [2.87, 17.18, 54.02], [2.87, 4.54, 53.82], [2.87, 7.05, 53.61], [0.86, 15.48, 53.52], [0.85, 19.22, 53.12], [2.87, 13.7, 52.83], [0.86, 1.73, 52.42], [0.86, 11.79, 52.28], [0.86, 4.33, 52.08], [0.86, 6.91, 51.94], [2.87, 10.26, 51.62], [0.86, 16.31, 51.12], [2.87, 19.67, 50.8], [2.87, 1.33, 50.66], [2.87, 14.79, 50.47], [2.87, 3.93, 50.31], [0.86, 12.88, 49.92], [2.87, 7.35, 49.62], [2.87, 11.09, 49.23], [0.85, 19.53, 49.14], [0.86, 1.11, 48.92], [0.86, 9.39, 48.72], [2.88, 15.53, 48.0], [0.86, 17.1, 47.82], [2.87, 4.03, 47.72], [0.86, 5.59, 47.54], [2.87, 11.73, 46.82], [2.87, 20.01, 46.62], [2.87, 1.6, 46.4], [0.86, 10.03, 46.31], [0.86, 13.88, 46.0], [2.62, 8.2, 45.67], [0.84, 17.18, 45.22], [1.06, 6.21, 45.04], [0.85, 19.78, 44.86], [0.85, 1.48, 44.73], [3.08, 4.69, 44.54], [0.75, 10.7, 43.87], [2.82, 14.28, 43.69], [2.84, 16.94, 43.35], [2.78, 9.11, 43.26], [2.83, 19.5, 43.13], [0.6, 7.32, 42.67], [3.56, 1.19, 42.05], [3.66, 5.01, 42.09], [0.82, 14.2, 42.1], [0.81, 16.62, 41.66], [1.66, 3.95, 41.15], [2.72, 10.1, 40.91], [0.7, 11.61, 41.17]], "relaxed_positions_A": [[0.0, 0.01, 7.64], [0.0, 2.33, 8.91], [0.0, 2.32, 11.7], [0.0, 0.0, 12.97], [2.01, 1.16, 16.09], [0.0, 0.0, 17.36], [0.0, 0.0, 20.15], [2.01, 1.16, 21.42], [0.0, 0.0, 24.54], [0.0, 2.32, 25.81], [0.0, 2.32, 28.6], [0.0, 0.0, 29.86], [2.01, 1.16, 32.98], [4.02, 0.01, 34.26], [4.0, 20.91, 37.06], [1.98, 1.16, 38.33], [2.02, 3.49, 7.64], [2.02, 5.82, 8.91], [2.01, 5.81, 11.7], [2.01, 3.49, 12.97], [0.0, 4.65, 16.09], [2.01, 3.49, 17.36], [2.01, 3.49, 20.15], [0.0, 4.65, 21.42], [2.01, 3.49, 24.54], [2.01, 5.81, 25.81], [2.01, 5.81, 28.6], [2.01, 3.49, 29.86], [0.0, 4.65, 32.98], [2.01, 3.48, 34.26], [1.93, 3.47, 37.04], [3.94, 4.64, 38.26], [0.0, 6.98, 7.64], [0.0, 9.3, 8.91], [0.0, 9.3, 11.7], [0.0, 6.97, 12.97], [2.01, 8.14, 16.09], [0.0, 6.97, 17.36], [0.0, 6.97, 20.15], [2.01, 8.14, 21.42], [0.0, 6.97, 24.54], [0.0, 9.3, 25.81], [0.0, 9.3, 28.6], [0.0, 6.97, 29.86], [2.01, 8.14, 32.98], [4.02, 6.97, 34.23], [3.97, 6.94, 36.99], [1.95, 8.08, 38.27], [2.02, 10.47, 7.64], [2.02, 12.79, 8.91], [2.01, 12.78, 11.7], [2.01, 10.46, 12.97], [0.0, 11.62, 16.09], [2.01, 10.46, 17.36], [2.01, 10.46, 20.15], [0.0, 11.62, 21.42], [2.01, 10.46, 24.54], [2.01, 12.78, 25.81], [2.01, 12.78, 28.6], [2.01, 10.46, 29.86], [0.0, 11.62, 32.98], [2.02, 10.45, 34.24], [2.08, 10.38, 37.01], [0.09, 11.66, 38.18], [0.0, 13.95, 7.64], [0.0, 16.28, 8.91], [0.0, 16.27, 11.7], [0.0, 13.95, 12.97], [2.01, 15.11, 16.09], [0.0, 13.95, 17.36], [0.0, 13.95, 20.15], [2.01, 15.11, 21.42], [0.0, 13.95, 24.54], [0.0, 16.27, 25.81], [0.0, 16.27, 28.6], [0.0, 13.95, 29.86], [2.01, 15.11, 32.98], [4.03, 13.96, 34.23], [0.06, 14.03, 37.01], [2.07, 15.11, 38.34], [2.02, 17.44, 7.64], [2.02, 19.76, 8.91], [2.01, 19.76, 11.7], [2.01, 17.43, 12.97], [0.0, 18.6, 16.09], [2.01, 17.43, 17.36], [2.01, 17.43, 20.15], [0.0, 18.6, 21.42], [2.01, 17.43, 24.54], [2.01, 19.76, 25.81], [2.01, 19.76, 28.6], [2.01, 17.43, 29.86], [0.0, 18.6, 32.98], [2.01, 17.44, 34.28], [2.02, 17.47, 37.09], [4.02, 18.61, 38.37], [3.0, 20.41, 68.64], [0.99, 0.91, 69.19], [2.26, 6.92, 69.07], [2.91, 15.4, 68.27], [2.92, 17.8, 67.81], [0.25, 5.96, 68.04], [0.79, 9.66, 67.59], [3.17, 3.72, 67.34], [0.88, 12.53, 66.81], [0.99, 1.99, 66.79], [0.9, 15.08, 66.6], [0.91, 17.74, 66.23], [3.01, 0.39, 66.15], [0.72, 6.39, 65.56], [2.86, 9.63, 65.26], [2.89, 12.27, 65.12], [2.73, 4.9, 64.97], [2.9, 14.86, 64.73], [1.14, 2.89, 64.35], [2.91, 18.13, 63.91], [2.88, 1.08, 63.67], [0.86, 9.51, 63.58], [0.87, 12.01, 63.35], [0.87, 20.29, 63.16], [2.88, 5.51, 62.44], [0.87, 7.08, 62.26], [2.88, 14.93, 62.15], [0.87, 16.49, 61.97], [2.88, 1.71, 61.26], [2.88, 9.99, 61.05], [2.88, 12.5, 60.84], [0.87, 0.01, 60.75], [0.86, 3.76, 60.35], [2.88, 19.15, 60.06], [0.87, 7.18, 59.66], [0.87, 17.24, 59.51], [0.87, 9.78, 59.32], [0.87, 12.36, 59.18], [2.88, 15.72, 58.85], [0.86, 0.84, 58.36], [2.88, 4.2, 58.03], [2.88, 6.78, 57.89], [2.88, 20.24, 57.7], [2.88, 9.38, 57.55], [0.87, 18.33, 57.15], [2.88, 12.8, 56.85], [2.88, 16.55, 56.46], [0.86, 4.06, 56.37], [0.87, 6.56, 56.15], [0.87, 14.84, 55.96], [2.88, 0.06, 55.23], [0.87, 1.63, 55.05], [2.88, 9.48, 54.95], [0.87, 11.04, 54.77], [2.88, 17.18, 54.05], [2.88, 4.54, 53.85], [2.88, 7.05, 53.64], [0.87, 15.48, 53.55], [0.86, 19.23, 53.15], [2.88, 13.7, 52.86], [0.87, 1.74, 52.45], [0.87, 11.79, 52.31], [0.87, 4.34, 52.11], [0.87, 6.91, 51.97], [2.88, 10.27, 51.65], [0.86, 16.31, 51.15], [2.88, 19.67, 50.83], [2.88, 1.33, 50.69], [2.88, 14.79, 50.5], [2.88, 3.93, 50.34], [0.87, 12.88, 49.95], [2.88, 7.35, 49.65], [2.88, 11.1, 49.26], [0.86, 19.53, 49.17], [0.87, 1.11, 48.95], [0.87, 9.4, 48.75], [2.88, 15.53, 48.03], [0.87, 17.1, 47.85], [2.88, 4.03, 47.75], [0.87, 5.59, 47.57], [2.88, 11.73, 46.85], [2.88, 20.01, 46.65], [2.88, 1.6, 46.43], [0.87, 10.03, 46.34], [0.86, 13.9, 46.05], [2.61, 8.2, 45.67], [0.84, 17.17, 45.23], [1.06, 6.18, 45.07], [0.86, 19.77, 44.9], [0.86, 1.47, 44.72], [3.08, 4.68, 44.53], [0.75, 10.68, 43.86], [2.83, 14.29, 43.71], [2.84, 16.95, 43.37], [2.78, 9.08, 43.26], [2.84, 19.51, 43.15], [0.6, 7.31, 42.68], [3.54, 1.19, 42.16], [3.66, 5.0, 42.1], [0.82, 14.22, 42.13], [0.82, 16.63, 41.66], [1.66, 3.97, 41.13], [2.73, 10.11, 40.9], [0.71, 11.6, 41.28]], "largest_force_eV_per_A": 0.072}, "notes_on_the_results": {"warnings": ["In₆S₇'s bare levels, and so the dipole, are those of its partly filled plane, and may be far from a real surface's. So may the line-up, where the crystals hardly bond.", "In r²SCAN's narrower gaps the two crystals' bands overlap, so charge that passes between them may make the offsets too small."]}, "run_times": ["structure search with the learned potential PET-MAD and D3 (200 atoms): 234 s on 16 vCPUs (AMD EPYC).", "r²SCAN+rVV10 potentials and edges of a bulk crystal in our DFT code, 2 runs (8 to 26 atoms): 7 to 20 s each on 16 vCPUs (AMD EPYC).", "HSE06 band edges of a bulk crystal in our DFT code (8 atoms): 10 s on 16 vCPUs (AMD EPYC).", "HSE06 band edges of a bulk crystal in our DFT code (26 atoms): 10 s on 60 vCPUs (AMD EPYC).", "r²SCAN+rVV10 relaxation of a slab in our DFT code (200 atoms): 514 s on 60 vCPUs (AMD EPYC).", "r²SCAN+rVV10 single point of a slab in our DFT code (200 atoms): 1,209 s on 60 vCPUs (Intel Xeon).", "r²SCAN+rVV10 relaxation of a slab in our DFT code, 2 runs (96 to 104 atoms): 212 to 475 s each on 16 vCPUs (Intel Xeon).", "r²SCAN+rVV10 single point of a slab in our DFT code, 2 runs (96 to 104 atoms): 110 to 260 s each on 16 vCPUs (AMD EPYC, Intel Xeon)."]}